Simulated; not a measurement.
{"series": "Adsorption of HF on rutile TiO₂(110)", "what_changes": "how the surface is ended", "about": "These values are gathered from the members' own records, and the series may have further members that aren't given here. A pair of members is compared in the methods that have both. The methods disagree on it if two put it in opposite orders, each by more than any stated margin, and it's otherwise too close to tell if one is within that margin. Signs are counted likewise. A percentage is null where the mean size is within the margin. Agreement between methods doesn't show that they're right.", "quantities": [{"quantity": "adsorption energy, in eV", "methods_and_checks": ["Plane-wave PAW DFT, with one adsorbate in a periodic slab's cell. A learned potential proposed the poses, r²SCAN+rVV10 relaxed the best, and the other functionals took its lowest structure, which they relaxed again on metals and left as it was elsewhere, so another form may be lower in them. Each value is for the lowest structure found in which the adsorbate stays whole, counted from the clean slab and the free adsorbate, and is negative for binding. A member that reacted in every start, or in effect in its lowest structure, is missing. Reactions weren't searched for and no barrier was calculated, so a member with no remark on a lower product may be only metastable too. Members can also differ in their cell, as each one's coverage shows, and unlike surfaces in their slab's thickness and in how fully they're ended."], "members": [{"member": "chlorinated rutile TiO₂(110), with 2.6 terminal Cl and 2.6 bridging Cl per nm²", "note": "0.9 per nm²; F bonded to the surface's Ti at 2.09 Å, hydrogen-bonded; its class is unchecked against measurements", "r²SCAN+rVV10": -1.0, "rev-vdW-DF2": -0.79, "RPBE-D3": -0.57, "HSE06-D3": -0.84, "ωB97M-V": -0.88}, {"member": "fluorinated rutile TiO₂(110), with 5.2 terminal F and 5.2 bridging F per nm²", "note": "0.9 per nm²; hydrogen-bonded; counted from a metastable form of the clean slab; its class is unchecked against measurements", "r²SCAN+rVV10": -0.3, "rev-vdW-DF2": -0.2, "RPBE-D3": -0.17, "HSE06-D3": -0.24, "ωB97M-V": -0.25}], "agreement": {"margin": 0.05, "all methods": {"on_each_member's_sign": {"agree": 2, "disagree": 0}, "on_each_pair's_order": {"agree": 1, "disagree": 0}}, "rev-vdW-DF2 against r²SCAN+rVV10": {"on_each_member's_sign": {"agree": 2, "disagree": 0}, "on_each_pair's_order": {"agree": 1, "disagree": 0}, "mean_difference": 0.155, "mean_absolute_difference_as_percent_of_the_mean_size": 23.8, "mean_absolute_difference_in_changes_between_members_as_percent_of_their_mean_size": 15.7}, "RPBE-D3 against r²SCAN+rVV10": {"on_each_member's_sign": {"agree": 2, "disagree": 0}, "on_each_pair's_order": {"agree": 1, "disagree": 0}, "mean_difference": 0.28, "mean_absolute_difference_as_percent_of_the_mean_size": 43.1, "mean_absolute_difference_in_changes_between_members_as_percent_of_their_mean_size": 42.9}, "HSE06-D3 against r²SCAN+rVV10": {"on_each_member's_sign": {"agree": 2, "disagree": 0}, "on_each_pair's_order": {"agree": 1, "disagree": 0}, "mean_difference": 0.11, "mean_absolute_difference_as_percent_of_the_mean_size": 16.9, "mean_absolute_difference_in_changes_between_members_as_percent_of_their_mean_size": 14.3}, "ωB97M-V against r²SCAN+rVV10": {"on_each_member's_sign": {"agree": 2, "disagree": 0}, "on_each_pair's_order": {"agree": 1, "disagree": 0}, "mean_difference": 0.085, "mean_absolute_difference_as_percent_of_the_mean_size": 13.1, "mean_absolute_difference_in_changes_between_members_as_percent_of_their_mean_size": 10.0}}}]}